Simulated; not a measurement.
{"material": "Fm-3m VN(100) on Fm-3m GeTe(100)", "family": "metals on semiconductors and insulators", "design": {"substrate": "GeTe Fm-3m", "film": "VN", "fit": 1}, "method": "One abrupt interface between two stoichiometric slabs in vacuum, at 0 K, with the film strained to the substrate. Indices are on the axes of each space group's standard setting. Each crystal was relaxed beforehand in r²SCAN+rVV10 in VASP. The learned potential PET-MAD ranked its faces and endings, and with D3 chose the arrangement, and but for magnetic metals and some other magnets set the film's thinning and inner displacements and each slab's far face, which DFT holds as they are. r²SCAN+rVV10 in our DFT code (PAW, 480 eV, dipole correction) relaxed up to 6 Å on each side of the interface, and the same atoms of each slab alone, for up to three pairs of endings. The values are those of the pair with the highest work of separation less the cost of its two cuts, which is the potential's less what the bare slabs gain in DFT. Band edges are those of the unstrained bulk crystals in HSE06, plus any spin–orbit shift from r²SCAN in VASP, lined up by the atoms' potentials in each slab's middle, and followed to the interface along any field there.", "check_against_measurements": {"summary": "The barriers were compared with published measurements on 249 pairs, whatever face was measured and with a pair's two barriers related by its measured gap, and were 0.45 eV off for electrons and 0.53 for holes (root mean square), with the largest misses on wide gaps. Their differences between two substrates under one metal beat predicting none, though for electrons only narrowly without the gaps of over 5 eV, but those between two metals on one substrate didn't: they were 0.44 eV off against 0.38, though 70% of those measured at 0.2 eV or more had the right sign. The works were compared with those of 62 pairs, mostly from liquid drops on ceramics or glass and then raised by 28% (the median by which the solid metals' calculated surface energies exceed their liquids' measured surface tensions), and were 0.76 J/m² too high on average, most of all on nitrides, SiC and diamond, and their differences were worse than predicting none (1.04 against 0.54 J/m²). The dipole is unchecked. Where two metals' barriers were calculated to differ by 0.65 eV or more, the measured difference was typically a third of that, so a ranking of metals is the calculation's, and may not hold in real contacts. The 25 electron barriers that were calculated at 0.6 eV or less, with 1.5 eV or more for holes, were 0.5 eV too low on average. About a fifth of the library was added after this comparison: most of its magnets, ordered alloys and semimetals, every crystal of over 24 atoms, and those with Pr, Nd or a noble gas. Eleven electron barriers with those metals, seven of them Cr's, were then 0.77 eV off, or 0.43 without Cr on BN, which was 2.2 eV too low. Three more were stopped unfinished.", "properties": {"electron barrier": {"bar": "missed, with an error in a change of substrate of 0.63 eV, against a bar of 0.40 and 1.31 for predicting no change", "least_change_taken_as_resolved": "0.65 eV"}, "hole barrier": {"bar": "missed, with an error in a change of substrate of 0.80 eV, against a bar of 0.40 and 1.71 for predicting no change", "least_change_taken_as_resolved": "0.8 eV"}}, "failed": {"a barrier's change between two metals on one substrate": "an error of 0.44 eV, against a bar of 0.40 and 0.38 for predicting no change", "work of separation": "an error in a change of 1.04 J/m², against a bar of 0.45 and 0.54 for predicting no change"}}, "known_limit": "Against measurements of liquid metals on crystals with a gap, this method's works of separation did worse than predicting no change. They are those of ideal, clean faces, and can be many times the measured ones, above all on diamond, SiC and nitrides. Our DFT code often warns that a k-mesh, which is shifted off Γ, lacks the crystal's symmetry. For 107 bulk crystals with that warning, the HSE06 gaps were within 0.1 eV of VASP's. Its effect on the slabs is untested.", "warnings": ["Spin–orbit coupling may close or invert GeTe's gap, which these edges don't allow for, so they may be out by a few tenths of an eV.", "VN is taken to have no magnetic order, and so has no spin here, whether or not r²SCAN would give it a moment.", "Nothing tests how far the two crystals would react in time, or whether this interface could be grown. Other faces, endings or oxygen contents can give very different values."], "caution": "Some of these results are doubtful; see the notes after them.", "substrate": {"formula": "GeTe", "space_group": "Fm-3m", "lattice_lengths_A": [5.945, 5.945, 5.945], "face": "(100)", "cells_in_the_ending": 1, "outer_planes_before_relaxing": "GeTe, GeTe at 3.0 Å", "on_the_relaxed_bare_face": "each element's outermost atom lies at a depth of 0.0 Å for Te and 0.2 Å for Ge", "hse06_gap_eV": 0.28, "r2scan_rvv10_gap_without_spin_orbit_coupling_eV": 0.12, "spin_orbit_coupling_included": true, "bare_ionisation_energy_eV": 4.28, "bare_electron_affinity_eV": 4.0}, "film": {"formula": "VN", "space_group": "Fm-3m", "lattice_lengths_A": [4.099, 4.099, 4.099], "face": "(100)", "cells_in_the_ending": 1, "outer_planes_before_relaxing": "VN, VN at 2.0 Å", "on_the_relaxed_bare_face": "each element's outermost atom lies at a depth of 0.0 Å for N and 0.2 Å for V", "note": "The lattice lengths are the unstrained crystal's, and the bare levels the strained film's.", "bare_work_function_eV": 3.69}, "fit": "2 cells of VN(100) on 1 of GeTe(100), with [010] along [011], in 17.7 Å² and 40 atoms; the film is strained by +2.5% and +2.5% in the plane and −1.1% along its normal", "values": {"electron_barrier_eV": 0.02, "hole_barrier_eV": 0.26, "work_of_separation_J_per_m2": 0.98, "shortest_distance_across_A": 2.87, "interface_dipole_eV": -0.33}, "standard_errors": {"electron_barrier_eV": 0.2, "hole_barrier_eV": 0.2, "interface_dipole_eV": 0.2}, "definitions": {"electron_barrier_eV": "The substrate's conduction edge less the Fermi level.", "hole_barrier_eV": "The Fermi level less the substrate's valence edge.", "work_of_separation_J_per_m2": "The energy to part the interface into two relaxed slabs, with the film still strained.", "shortest_distance_across_A": "The shortest distance between an atom of the substrate and one of the film.", "interface_dipole_eV": "How far joining raises the film's levels against the substrate's, from where a common vacuum level puts them.", "standard_errors": "Rough allowances for tied endings, a field in a slab, charge in r²SCAN's bands or a semimetal's gap on the k-mesh. They aren't statistical, and leave out the method's own error."}, "search": ["the learned potential PET-MAD, with D3's dispersion, relaxed 32 placings, and has a work of separation of 1.30 J/m² for this one", "GeTe ends, before relaxing and in one cell of its face, in GeTe, GeTe at 3.0 Å", "VN ends, before relaxing and in one cell of its face, in VN, VN at 2.0 Å"], "other_endings": [], "bonding": "shortest distance across 2.87 Å (V–Ge, the film's atom first); contacts within 1.17 times their covalent radii and 0.7 Å of both atoms' shortest: V–Ge 5.7 per nm² at 2.87 Å, V–Te 5.7 per nm² at 2.88 Å", "structure": {"cell_A": [[4.204, 0.0, 0.0], [0.0, 4.204, 0.0], [0.0, 0.0, 48.0]], "symbols": "Ge Te Ge Te Ge Te Ge Te Ge Te Ge Te Ge Te Ge Te V N V N V N V N V N V N V N V N V N V N V N V N", "substrate_atoms": 16, "positions_from_the_learned_potential_A": [[2.1, 2.27, 7.37], [0.0, 4.08, 7.19], [4.2, 0.09, 10.03], [2.1, 2.0, 10.15], [2.1, 2.1, 13.17], [0.0, 0.0, 13.17], [0.0, 0.0, 16.14], [2.1, 2.1, 16.14], [2.1, 2.1, 19.11], [0.0, 0.0, 19.11], [0.0, 0.0, 22.09], [2.1, 2.1, 22.09], [2.11, 2.02, 24.99], [0.0, 0.11, 25.14], [0.01, 4.08, 27.97], [2.1, 2.26, 27.93], [2.09, 0.13, 40.58], [4.2, 0.13, 40.81], [2.1, 2.23, 38.79], [2.1, 0.13, 38.71], [2.09, 0.13, 36.69], [2.09, 2.23, 36.69], [2.22, 2.11, 34.69], [2.04, 0.08, 34.71], [2.21, 0.25, 32.68], [2.04, 2.29, 32.69], [2.21, 2.11, 30.78], [2.11, 0.13, 30.68], [4.19, 2.23, 40.58], [2.1, 2.23, 40.81], [4.2, 0.13, 38.79], [4.2, 2.23, 38.71], [4.19, 2.23, 36.69], [4.19, 0.13, 36.69], [4.07, 0.25, 34.7], [0.04, 2.28, 34.71], [4.07, 2.12, 32.67], [0.05, 0.08, 32.69], [4.12, 0.24, 30.8], [4.2, 2.22, 30.68]], "relaxed_positions_A": [[2.1, 2.27, 7.37], [0.0, 4.08, 7.19], [4.2, 0.09, 10.03], [2.1, 2.0, 10.15], [2.1, 2.1, 13.17], [0.0, 0.0, 13.17], [0.0, 0.0, 16.14], [2.1, 2.1, 16.14], [2.1, 2.1, 19.11], [0.0, 0.0, 19.11], [0.0, 0.0, 22.09], [2.1, 2.1, 22.09], [2.11, 1.98, 25.02], [0.0, 0.06, 25.11], [0.02, 4.0, 27.97], [2.1, 2.2, 27.92], [2.09, 0.12, 40.6], [4.2, 0.13, 40.82], [2.1, 2.23, 38.81], [2.1, 0.12, 38.73], [2.09, 0.12, 36.71], [2.09, 2.22, 36.71], [2.22, 2.1, 34.7], [2.05, 0.07, 34.73], [2.2, 0.27, 32.7], [2.02, 2.3, 32.72], [2.17, 2.13, 30.79], [2.11, 0.12, 30.68], [4.19, 2.23, 40.6], [2.09, 2.23, 40.82], [4.2, 0.12, 38.81], [4.2, 2.23, 38.73], [4.19, 2.22, 36.71], [4.19, 0.12, 36.71], [4.09, 0.22, 34.72], [0.05, 2.27, 34.72], [4.05, 2.12, 32.7], [0.05, 0.07, 32.71], [4.15, 0.2, 30.81], [4.2, 2.2, 30.68]], "largest_force_eV_per_A": 0.046}, "notes_on_the_results": {"warnings": ["The Fermi level has reached r²SCAN's own conduction band, whose carriers hold it back, so the barriers are less sure. The edges are read just behind the relaxed atoms."]}, "run_times": ["structure search with the learned potential PET-MAD and D3 (40 atoms): 130 s on 16 vCPUs (AMD EPYC).", "r²SCAN+rVV10 potentials and edges of a bulk crystal in our DFT code (2 atoms): 3 s on 16 vCPUs (AMD EPYC).", "HSE06 band edges of a bulk crystal in our DFT code (2 atoms): 5 s on 16 vCPUs (AMD EPYC).", "r²SCAN+rVV10 relaxation of a slab in our DFT code, 3 runs (16 to 40 atoms): 23 to 54 s each on 16 vCPUs (AMD EPYC).", "r²SCAN+rVV10 single point of a slab in our DFT code, 3 runs (16 to 40 atoms): 14 to 52 s each on 16 vCPUs (AMD EPYC)."]}